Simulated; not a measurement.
{"formula": "La3AlSe2", "space_group": "Immm", "property": "orbital make-up of the electronic states", "method": {"name": "r²SCAN+rVV10, with Löwdin's projections of the states", "program": "our DFT code", "known_error": "In our tests on 61 crystals, our DFT code and VASP agreed within 0.05 eV on a centre and 1 point on a share nine times in ten, but another choice of orbitals often changes a share by 10 to 60% of itself, and typically moves a centre by 0.1 eV, or by 0.3 for an early metal's d and 0.7 for a metal's p."}, "notes": ["Our DFT code projects the states on free atoms' orbitals, made orthogonal by Löwdin's method, and our own script averages over energy, so counts and shares are approximate.", "A shell's centre is the mean energy of the middle 80% of its filled states, over all its element's atoms, and its marks are the means around their 10% and 90% points. Its count includes its share of the bonds, so a formally empty shell has one too.", "Energies are from the Fermi level, and states are counted down to −12 eV, or −17 for La 5d, Al 3p and Se 4p. A shell may have gaps between its marks, so its centre is a mean and needn't be a level. Weight in a distant band can pull a mark far out, and the centre too.", "Densities of states are of both spins, and are converged to about 5%, except beside narrow peaks and in dips. Those at the Fermi level are averaged over about 0.1 eV, so beside a steep edge they take in its tail.", "The rest of the states lies in shells that aren't named, such as most elements' outer s, or in no orbital, as between the atoms. Most metals' empty p shells aren't projected on, so their neighbours' counts and shares take in part of that weight.", "The d shell of La is wide enough to take in part of the neighbours' states, so its weight in the filled states and at the Fermi level can be too high.", "The f shell of La is empty in the free atom, so its count is mixed in from other states, and its weight in the filled states and at the Fermi level depends much on the projection.", "These states are calculated without spin–orbit coupling, which would split Se 4p."], "structure": {"cell": {"a": 4.255, "b": 6.185, "c": 13.539}, "sites": [["La", "2a", 0, 0, 0], ["La", "4i", 0, 0, 0.3274], ["Al", "2d", 0.5, 0, 0.5], ["Se", "4j", 0.5, 0, 0.1657]], "relaxed_in": "r²SCAN+rVV10", "starting_structure": "a guess, made by putting other elements into a known structure and scaling its cell"}, "values": {"filled_shells": {"La 5d": {"electrons_per_atom": 2.1, "centre_eV": -2.35, "lower_mark_eV": null, "upper_mark_eV": -0.4}, "La 4f": {"electrons_per_atom": 0.1, "centre_eV": -2.04, "lower_mark_eV": -4.1, "upper_mark_eV": -0.2}, "Al 3p": {"electrons_per_atom": 2.1, "centre_eV": -0.79, "lower_mark_eV": -1.9, "upper_mark_eV": -0.3}, "Se 4p": {"electrons_per_atom": 4.5, "centre_eV": -3.91, "lower_mark_eV": -4.7, "upper_mark_eV": -3.4}}, "states_at_the_fermi_level_per_eV_per_atom": 0.34, "mean_states_per_eV_per_atom_in_ranges_from_the_fermi_level": {"−1.5 to 0 eV": 0.67, "−0.3 to 0 eV": 0.41, "0 to 0.3 eV": 0.26, "0 to 1.5 eV": 0.71}, "shares_at_the_fermi_level_percent": {"La 5d": 54, "Al 3p": 27, "La 4f": 10, "Se 4p": 4, "the rest": 5}, "states_at_the_fermi_level_per_eV_per_atom_of_its_element": {"La 5d": 0.37, "La 4f": 0.066, "Al 3p": 0.54, "Se 4p": 0.044}}, "ground_state": {"method": "r²SCAN+rVV10", "program": "our DFT code", "energy_above_hull_meV_per_atom": 79, "magnetic_order": "none"}, "notes_on_the_results": {"notes": ["Part of La 5d lies far down, among the s bands, which pull its lower mark down to −6.6 eV, so that isn't given as a value.", "Within 1.5 eV of the Fermi level the density of states, per eV and atom and averaged over about 0.1 eV, is highest (1.49) at −0.80 eV. It stays above half of that from −1.03 to −0.58 eV. Unaveraged, it is under 0.002, as in a gap or a very light band, from about −3.13 to −1.48 eV."]}, "run_times": {"this_property": ["Our DFT code, r²SCAN+rVV10 single point with density of states (6 atoms, 9×9×9 k-mesh, 16×16×16 k-mesh for the density of states): 34 s on 16 vCPUs (AMD EPYC)."]}}